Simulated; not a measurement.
{"material": "Fd-3m Si(100) on I4₁/amd TiO₂(112)", "family": "junctions of semiconductors and insulators", "design": {"substrate": "TiO2 I4_1/amd", "film": "Si", "fit": 1}, "method": "One abrupt interface between two stoichiometric slabs in vacuum, at 0 K, with the film strained to the substrate. Indices are on the axes of each space group's standard setting. Each crystal was relaxed beforehand in r²SCAN+rVV10 in VASP. The learned potential PET-MAD ranked its faces and endings, and with D3 chose the arrangement, and but for magnetic metals and some other magnets set the film's thinning and inner displacements and each slab's far face, which DFT holds as they are. r²SCAN+rVV10 in our DFT code (PAW, 480 eV, dipole correction) relaxed up to 6 Å on each side of the interface, and the same atoms of each slab alone, for up to three pairs of endings. The values are those of the pair with the highest work of separation less the cost of its two cuts, which is the potential's less what the bare slabs gain in DFT. Band edges are those of the unstrained bulk crystals in HSE06, plus any spin–orbit shift from r²SCAN in VASP, lined up by the atoms' potentials in each slab's middle, and followed to the interface along any field there.", "check_against_measurements": {"summary": "The valence offsets were compared with published measurements on 103 pairs, whatever face was measured, and the conduction offsets on 40, many of them derived from measured gaps. They were 0.91 and 0.93 eV off (root mean square). Half of the valence offsets were within 0.38 eV, but 19 missed by over 1 eV, and the worst by 3.9 eV. Sorted afterwards, those with a face that is said to be made neutral by a partly filled plane, or with a warning of a field, did no better than predicting no change, and those with a gap of over 6 eV were about 1.2 eV off. The work and the dipole are unchecked. About a fifth of the library was added after this comparison: most of its magnets, ordered alloys and semimetals, every crystal of over 24 atoms, and those with Pr, Nd or a noble gas.", "properties": {"valence offset": {"bar": "missed, with a mean error in a change of 0.92 eV, against a bar of 0.35 and 1.76 for predicting no change", "least_change_taken_as_resolved": "0.95 eV"}, "conduction offset": {"bar": "missed, with a mean error in a change of 0.70 eV, against a bar of 0.35 and 1.42 for predicting no change", "least_change_taken_as_resolved": "0.95 eV"}}}, "known_limit": "Our DFT code often warns that a k-mesh, which is shifted off Γ, lacks the crystal's symmetry. For 107 bulk crystals with that warning, the HSE06 gaps were within 0.1 eV of VASP's. Its effect on the slabs is untested.", "warnings": ["Nothing tests how far the two crystals would react in time, or whether this interface could be grown. Other faces, endings or oxygen contents can give very different values."], "caution": "Some of these results are doubtful; see the notes after them.", "substrate": {"formula": "TiO2", "space_group": "I4_1/amd", "lattice_lengths_A": [3.785, 3.785, 9.516], "face": "(112)", "cells_in_the_ending": 1, "outer_planes_before_relaxing": "O₂, Ti₂ at 1.0 Å, O₂ at 1.9 Å, O₂ at 2.3 Å", "on_the_relaxed_bare_face": "each element's outermost atom lies at a depth of 0.0 Å for O and 1.0 Å for Ti", "hse06_gap_eV": 3.59, "r2scan_rvv10_gap_without_spin_orbit_coupling_eV": 2.48, "spin_orbit_coupling_included": false, "bare_ionisation_energy_eV": 8.77, "bare_electron_affinity_eV": 5.17}, "film": {"formula": "Si", "space_group": "Fd-3m", "lattice_lengths_A": [5.431, 5.431, 5.431], "face": "(100)", "cells_in_the_ending": 1, "outer_planes_before_relaxing": "Si, Si at 1.4 Å, Si at 2.7 Å", "note": "The lattice lengths are the unstrained crystal's, and the bare levels the strained film's.", "hse06_gap_eV": 1.12, "r2scan_rvv10_gap_without_spin_orbit_coupling_eV": 0.72, "spin_orbit_coupling_included": false, "bare_ionisation_energy_eV": 5.26, "bare_electron_affinity_eV": 4.14}, "fit": "2 cells of Si(100) on 1 of TiO₂(112), with [010] along [1-10], in 29.2 Å² and 86 atoms; the film is strained by +0.5% and −1.4% in the plane and +0.5% along its normal", "values": {"valence_offset_eV": 2.55, "conduction_offset_eV": 0.07, "work_of_separation_J_per_m2": 1.35, "shortest_distance_across_A": 1.67, "interface_dipole_eV": -0.96, "alignment": "between types I and II, as the two conduction edges are nearly level"}, "standard_errors": {}, "definitions": {"valence_offset_eV": "The film's valence edge less the substrate's.", "conduction_offset_eV": "The film's conduction edge less the substrate's.", "work_of_separation_J_per_m2": "The energy to part the interface into two relaxed slabs, with the film still strained.", "shortest_distance_across_A": "The shortest distance between an atom of the substrate and one of the film.", "interface_dipole_eV": "How far joining raises the film's levels against the substrate's, from where a common vacuum level puts them."}, "search": ["the learned potential PET-MAD, with D3's dispersion, relaxed 32 placings, and has a work of separation of 1.57 J/m² for this one", "TiO₂ ends, before relaxing and in one cell of its face, in O₂, Ti₂ at 1.0 Å, O₂ at 1.9 Å, O₂ at 2.3 Å", "Si ends, before relaxing and in one cell of its face, in Si, Si at 1.4 Å, Si at 2.7 Å", "the far face of Si, away from the interface, is capped with hydrogen, which the count of atoms includes"], "other_endings": [], "bonding": "shortest distance across 1.67 Å (Si–O, the film's atom first); contacts within 1.17 times their covalent radii and 0.7 Å of both atoms' shortest: Si–O 6.8 per nm² at 1.67–1.69 Å", "structure": {"cell_A": [[5.353, 0.0, 0.0], [0.0, 5.459, 0.0], [0.0, 0.0, 56.0]], "symbols": "O O Ti Ti O O O O Ti Ti O O O O Ti Ti O O O O Ti Ti O O O O Ti Ti O O O O Ti Ti O O O O Ti Ti O O O O Ti Ti O O Si Si Si Si Si Si Si Si Si Si Si Si Si Si Si Si Si H H Si Si Si Si Si Si Si Si Si Si Si Si Si Si Si Si Si H H", "substrate_atoms": 48, "positions_from_the_learned_potential_A": [[4.09, 4.95, 6.54], [5.28, 2.22, 6.54], [4.23, 1.0, 7.52], [5.14, 3.73, 7.52], [0.07, 0.15, 8.52], [3.95, 2.88, 8.52], [1.33, 3.52, 8.78], [2.68, 0.79, 8.78], [1.42, 5.18, 9.8], [2.59, 2.45, 9.8], [2.69, 4.19, 10.77], [1.33, 1.46, 10.77], [3.99, 2.12, 11.15], [0.02, 4.85, 11.15], [4.01, 3.83, 12.12], [5.35, 1.1, 12.12], [5.35, 2.83, 13.09], [4.01, 0.1, 13.09], [1.34, 0.79, 13.48], [2.68, 3.52, 13.48], [1.34, 2.52, 14.45], [2.68, 5.25, 14.45], [2.68, 1.52, 15.42], [1.34, 4.25, 15.42], [4.01, 4.94, 15.81], [5.35, 2.21, 15.81], [4.01, 1.21, 16.78], [5.35, 3.94, 16.78], [5.35, 0.21, 17.75], [4.01, 2.94, 17.75], [1.34, 3.62, 18.14], [2.68, 0.9, 18.14], [1.34, 5.35, 19.11], [2.68, 2.62, 19.11], [2.69, 4.34, 20.13], [1.3, 1.61, 20.11], [3.98, 2.24, 20.5], [0.02, 4.96, 20.49], [4.07, 3.99, 21.42], [5.29, 1.26, 21.4], [5.34, 2.91, 22.54], [4.03, 0.18, 22.52], [1.27, 0.82, 22.77], [2.74, 3.5, 22.81], [1.45, 2.59, 23.67], [2.51, 5.3, 23.59], [2.6, 1.35, 24.88], [1.32, 4.19, 24.87], [0.36, 4.36, 48.09], [1.93, 0.03, 46.79], [0.59, 1.4, 45.43], [4.59, 0.05, 44.07], [0.57, 4.14, 42.71], [1.91, 0.05, 41.35], [0.57, 1.41, 39.98], [4.58, 0.05, 38.62], [0.57, 4.14, 37.26], [1.91, 0.05, 35.89], [0.57, 1.41, 34.53], [4.58, 0.05, 33.16], [0.57, 4.14, 31.8], [1.91, 0.05, 30.4], [0.48, 1.43, 29.07], [4.58, 0.05, 27.6], [1.14, 4.59, 26.52], [0.76, 3.98, 49.46], [4.66, 5.38, 48.31], [3.03, 1.63, 48.09], [4.61, 2.76, 46.79], [3.26, 4.13, 45.43], [1.91, 2.78, 44.07], [3.25, 1.41, 42.71], [4.58, 2.78, 41.35], [3.25, 4.14, 39.98], [1.91, 2.78, 38.62], [3.25, 1.41, 37.26], [4.58, 2.78, 35.89], [3.25, 4.14, 34.53], [1.91, 2.78, 33.16], [3.25, 1.41, 31.8], [4.58, 2.78, 30.49], [3.33, 4.12, 29.07], [1.89, 2.79, 27.81], [2.68, 1.0, 26.55], [3.44, 1.25, 49.46], [1.98, 2.65, 48.31]], "relaxed_positions_A": [[4.09, 4.95, 6.54], [5.28, 2.22, 6.54], [4.23, 1.0, 7.52], [5.14, 3.73, 7.52], [0.07, 0.15, 8.52], [3.95, 2.88, 8.52], [1.33, 3.52, 8.78], [2.68, 0.79, 8.78], [1.42, 5.18, 9.8], [2.59, 2.45, 9.8], [2.69, 4.19, 10.77], [1.33, 1.46, 10.77], [3.99, 2.12, 11.15], [0.02, 4.85, 11.15], [4.01, 3.83, 12.12], [5.35, 1.1, 12.12], [5.35, 2.83, 13.09], [4.01, 0.1, 13.09], [1.34, 0.79, 13.48], [2.68, 3.52, 13.48], [1.34, 2.52, 14.45], [2.68, 5.25, 14.45], [2.68, 1.52, 15.42], [1.34, 4.25, 15.42], [4.01, 4.94, 15.81], [5.35, 2.21, 15.81], [4.01, 1.21, 16.78], [5.35, 3.94, 16.78], [5.35, 0.21, 17.75], [4.01, 2.94, 17.75], [1.34, 3.62, 18.14], [2.68, 0.9, 18.14], [1.34, 5.35, 19.11], [2.68, 2.62, 19.11], [2.7, 4.35, 20.12], [1.34, 1.61, 20.11], [4.01, 2.26, 20.47], [0.05, 4.97, 20.49], [4.0, 4.05, 21.46], [5.26, 1.24, 21.36], [5.36, 2.94, 22.53], [4.06, 0.22, 22.55], [1.29, 0.82, 22.76], [2.75, 3.43, 22.8], [1.39, 2.61, 23.67], [2.48, 5.23, 23.54], [2.61, 1.33, 24.87], [1.29, 4.14, 24.91], [0.37, 4.35, 48.09], [1.94, 0.02, 46.79], [0.6, 1.39, 45.43], [4.6, 0.04, 44.07], [0.58, 4.13, 42.71], [1.92, 0.04, 41.35], [0.58, 1.4, 39.98], [4.6, 0.04, 38.62], [0.58, 4.13, 37.25], [1.92, 0.04, 35.89], [0.58, 1.4, 34.53], [4.6, 0.04, 33.16], [0.58, 4.13, 31.8], [1.92, 0.03, 30.39], [0.5, 1.41, 29.07], [4.58, 0.05, 27.58], [1.15, 4.58, 26.54], [0.77, 3.97, 49.46], [4.67, 5.37, 48.31], [3.05, 1.62, 48.09], [4.62, 2.75, 46.79], [3.28, 4.12, 45.43], [1.92, 2.77, 44.07], [3.26, 1.4, 42.71], [4.6, 2.77, 41.35], [3.26, 4.13, 39.98], [1.92, 2.77, 38.62], [3.26, 1.4, 37.25], [4.6, 2.77, 35.89], [3.26, 4.13, 34.53], [1.92, 2.77, 33.16], [3.26, 1.4, 31.8], [4.6, 2.77, 30.48], [3.34, 4.12, 29.07], [1.91, 2.77, 27.81], [2.68, 0.98, 26.51], [3.45, 1.24, 49.46], [1.99, 2.64, 48.31]], "largest_force_eV_per_A": 0.031}, "notes_on_the_results": {"warnings": ["The slab of TiO₂ carries a field, by which its levels are put 0.20 eV lower at the interface than in its middle. The values are less sure for that.", "The joined cell has next to no gap in r²SCAN, so the offsets depend on how the states there are filled."]}, "run_times": ["structure search with the learned potential PET-MAD and D3 (86 atoms): 189 s on 16 vCPUs (AMD EPYC).", "r²SCAN+rVV10 potentials and edges of a bulk crystal in our DFT code, 2 runs (2 to 6 atoms): 5 to 7 s each on 16 vCPUs (Intel Xeon).", "HSE06 band edges of a bulk crystal in our DFT code, 2 runs (2 to 6 atoms): 6 to 8 s each on 16 vCPUs (AMD EPYC, Intel Xeon).", "r²SCAN+rVV10 relaxation of a slab in our DFT code, 3 runs (38 to 86 atoms): 32 to 255 s each on 16 vCPUs (AMD EPYC, Intel Xeon).", "r²SCAN+rVV10 single point of a slab in our DFT code, 3 runs (38 to 86 atoms): 9 to 66 s each on 16 vCPUs (AMD EPYC, Intel Xeon)."]}